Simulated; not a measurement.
{"material": "P31c Si₃N₄(10-10) on Pnma Sb₂S₃(100)", "family": "junctions of semiconductors and insulators", "design": {"substrate": "Sb2S3", "film": "Si3N4 P31c", "fit": 1}, "method": "One abrupt interface between two stoichiometric slabs in vacuum, at 0 K, with the film strained to the substrate. Indices are on the axes of each space group's standard setting. Each crystal was relaxed beforehand in r²SCAN+rVV10 in VASP. The learned potential PET-MAD ranked its faces and endings, and with D3 chose the arrangement, and but for magnetic metals and some other magnets set the film's thinning and inner displacements and each slab's far face, which DFT holds as they are. r²SCAN+rVV10 in our DFT code (PAW, 480 eV, dipole correction) relaxed up to 6 Å on each side of the interface, and the same atoms of each slab alone, for up to three pairs of endings. The values are those of the pair with the highest work of separation less the cost of its two cuts, which is the potential's less what the bare slabs gain in DFT. Band edges are those of the unstrained bulk crystals in HSE06, plus any spin–orbit shift from r²SCAN in VASP, lined up by the atoms' potentials in each slab's middle, and followed to the interface along any field there.", "check_against_measurements": {"summary": "The valence offsets were compared with published measurements on 103 pairs, whatever face was measured, and the conduction offsets on 40, many of them derived from measured gaps. They were 0.91 and 0.93 eV off (root mean square). Half of the valence offsets were within 0.38 eV, but 19 missed by over 1 eV, and the worst by 3.9 eV. Sorted afterwards, those with a face that is said to be made neutral by a partly filled plane, or with a warning of a field, did no better than predicting no change, and those with a gap of over 6 eV were about 1.2 eV off. The work and the dipole are unchecked. About a fifth of the library was added after this comparison: most of its magnets, ordered alloys and semimetals, every crystal of over 24 atoms, and those with Pr, Nd or a noble gas.", "properties": {"valence offset": {"bar": "missed, with a mean error in a change of 0.92 eV, against a bar of 0.35 and 1.76 for predicting no change", "least_change_taken_as_resolved": "0.95 eV"}, "conduction offset": {"bar": "missed, with a mean error in a change of 0.70 eV, against a bar of 0.35 and 1.42 for predicting no change", "least_change_taken_as_resolved": "0.95 eV"}}}, "warnings": ["Only those faces of Si₃N₄ that have small cells were tried, so it may have one of lower energy.", "Nothing tests how far the two crystals would react in time, or whether this interface could be grown. Other faces, endings or oxygen contents can give very different values."], "caution": "Some of these results are doubtful; see the notes after them.", "substrate": {"formula": "Sb2S3", "space_group": "Pnma", "lattice_lengths_A": [11.443, 3.839, 11.22], "face": "(100)", "cells_in_the_ending": 1, "outer_planes_before_relaxing": "S, SbS at 0.8 Å, SbS at 1.9 Å, SbS at 2.8 Å", "on_the_relaxed_bare_face": "each element's outermost atom lies at a depth of 0.0 Å for S and 0.7 Å for Sb", "hse06_gap_eV": 1.78, "r2scan_rvv10_gap_without_spin_orbit_coupling_eV": 1.47, "spin_orbit_coupling_included": true, "bare_ionisation_energy_eV": 5.78, "bare_electron_affinity_eV": 4.0}, "film": {"formula": "Si3N4", "space_group": "P31c", "lattice_lengths_A": [7.744, 7.744, 5.614], "face": "(10-10)", "cells_in_the_ending": 1, "outer_planes_before_relaxing": "Si, SiN at 0.7 Å, N₄ at 1.2 Å, Si at 1.7 Å (the cut goes through a plane of Si₂, and leaves it partly filled, with Si)", "on_the_relaxed_bare_face": "each element's outermost atom lies at a depth of 0.0 Å for Si and 0.1 Å for N", "note": "The lattice lengths are the unstrained crystal's, and the bare levels the strained film's.", "hse06_gap_eV": 6.14, "r2scan_rvv10_gap_without_spin_orbit_coupling_eV": 5.31, "spin_orbit_coupling_included": false, "bare_ionisation_energy_eV": 6.65, "bare_electron_affinity_eV": 0.5}, "fit": "2 cells of Si₃N₄(10-10) on 2 of Sb₂S₃(100), with [1-210] along [010], in 86.1 Å² and 248 atoms; the film is strained by −0.1% and −0.9% in the plane and +0.4% along its normal", "values": {"valence_offset_eV": -0.47, "conduction_offset_eV": 3.89, "work_of_separation_J_per_m2": 1.1, "shortest_distance_across_A": 2.04, "interface_dipole_eV": 0.4, "alignment": "straddling (type I), with the lower conduction edge in Sb₂S₃ and the higher valence edge in Sb₂S₃"}, "standard_errors": {}, "definitions": {"valence_offset_eV": "The film's valence edge less the substrate's.", "conduction_offset_eV": "The film's conduction edge less the substrate's.", "work_of_separation_J_per_m2": "The energy to part the interface into two relaxed slabs, with the film still strained.", "shortest_distance_across_A": "The shortest distance between an atom of the substrate and one of the film.", "interface_dipole_eV": "How far joining raises the film's levels against the substrate's, from where a common vacuum level puts them."}, "search": ["the learned potential PET-MAD, with D3's dispersion, relaxed 32 placings of 2 pairs of endings, and has a work of separation of 1.20 J/m² for this one", "Sb₂S₃ ends, before relaxing and in one cell of its face, in S, SbS at 0.8 Å, SbS at 1.9 Å, SbS at 2.8 Å", "Si₃N₄ ends, before relaxing and in one cell of its face, in Si, SiN at 0.7 Å, N₄ at 1.2 Å, Si at 1.7 Å (the cut goes through a plane of Si₂, and leaves it partly filled, with Si)"], "other_endings": ["in the same DFT with Si₃N₄ ending in N₂, Si₂N at 0.5 Å, Si at 1.1 Å, Si at 1.7 Å (the cut goes through a plane of N₄, and leaves it partly filled, with N₂), which ranks 0.59 J/m² behind: valence offset −0.93 eV, conduction offset +3.43 eV, dipole +1.70 eV and work of separation 0.67 J/m², with a bare ionisation energy of 8.41 eV for Si₃N₄ and N–Sb nearest across (its joined cell's furthest atom, of S, moved 1.44 Å; less sure, for a rearranged joined cell and a rearranged bare slab)"], "bonding": "shortest distance across 2.04 Å (N–Sb, the film's atom first); contacts within 1.17 times their covalent radii and 0.7 Å of both atoms' shortest: N–Sb 2.3 per nm² at 2.04–2.07 Å, Si–S 3.5 per nm² at 2.12–2.21 Å", "structure": {"cell_A": [[7.678, 0.0, 0.0], [0.0, 11.22, 0.0], [0.0, 0.0, 56.0]], "symbols": "S Sb S S Sb Sb S S Sb S S Sb S S Sb Sb S S Sb S S Sb S S Sb Sb S S Sb S S Sb S S Sb Sb S S Sb S S Sb S S Sb Sb S S Sb S S Sb S S Sb Sb S S Sb S S Sb S S Sb Sb S S Sb S S Sb S S Sb Sb S S Sb S Si Si N N N N N Si Si Si Si N N N N N N Si Si Si Si N N N N N Si Si Si Si N N N N N Si Si Si Si N N N N N N Si Si Si Si N N N N N Si Si Si Si N N N N N Si Si Si Si N N N N N N Si Si Si Si N N N N N Si Si Si Si N N N N N Si Si Si Si N N N N N N Si Si Si Si N N N N N Si Si Si Si N N N N N Si Si Si Si N N N N N N Si Si Si Si N N N N N Si Si Si Si N N N N N Si Si Si Si N N N N N N Si Si Si Si N N N N N Si Si", "substrate_atoms": 80, "positions_from_the_learned_potential_A": [[0.95, 2.08, 6.51], [2.87, 0.43, 7.2], [2.87, 4.95, 7.25], [0.96, 9.77, 8.32], [0.95, 3.83, 8.44], [2.87, 7.6, 9.18], [2.87, 1.31, 9.47], [0.95, 6.25, 10.22], [0.95, 10.8, 10.56], [2.87, 9.02, 11.24], [0.96, 3.47, 12.24], [2.88, 5.22, 12.89], [2.88, 0.68, 13.16], [0.96, 6.98, 14.01], [0.96, 1.95, 14.25], [2.88, 9.27, 14.91], [2.88, 4.24, 15.16], [0.96, 10.54, 16.0], [0.96, 6.0, 16.28], [2.88, 7.75, 16.93], [0.96, 2.14, 17.96], [2.88, 0.39, 18.61], [2.88, 4.93, 18.88], [0.96, 9.85, 19.73], [0.96, 3.66, 19.98], [2.88, 7.56, 20.63], [2.88, 1.37, 20.88], [0.96, 6.29, 21.73], [0.96, 10.83, 22.0], [2.88, 9.08, 22.65], [0.16, 3.72, 23.87], [2.05, 5.32, 24.36], [2.72, 0.38, 24.85], [0.6, 7.06, 25.46], [0.5, 1.88, 26.67], [2.91, 9.53, 26.49], [2.67, 4.46, 26.58], [1.11, 0.11, 28.22], [0.87, 6.02, 27.67], [2.54, 7.58, 28.69], [4.79, 2.08, 6.51], [6.71, 0.43, 7.2], [6.71, 4.95, 7.25], [4.79, 9.77, 8.32], [4.79, 3.83, 8.44], [6.71, 7.6, 9.18], [6.71, 1.31, 9.47], [4.79, 6.25, 10.22], [4.79, 10.8, 10.56], [6.71, 9.02, 11.24], [4.8, 3.47, 12.24], [6.72, 5.22, 12.89], [6.72, 0.68, 13.16], [4.8, 6.98, 14.01], [4.8, 1.95, 14.25], [6.72, 9.27, 14.91], [6.72, 4.24, 15.16], [4.8, 10.54, 16.0], [4.8, 6.0, 16.28], [6.72, 7.75, 16.93], [4.8, 2.14, 17.96], [6.72, 0.39, 18.61], [6.72, 4.93, 18.88], [4.8, 9.85, 19.73], [4.8, 3.66, 19.98], [6.72, 7.56, 20.63], [6.72, 1.37, 20.88], [4.8, 6.29, 21.73], [4.8, 10.83, 22.0], [6.72, 9.08, 22.65], [4.39, 3.14, 23.63], [5.8, 5.04, 24.16], [6.51, 0.66, 25.1], [4.74, 8.4, 25.28], [4.41, 1.79, 25.88], [6.39, 9.56, 26.67], [6.43, 2.92, 28.14], [4.57, 10.71, 27.9], [3.71, 5.51, 29.58], [6.29, 7.55, 28.36], [6.84, 0.09, 49.49], [0.74, 8.38, 48.87], [7.14, 7.34, 49.35], [0.04, 10.02, 49.01], [2.22, 7.91, 49.2], [5.23, 5.82, 48.99], [4.68, 8.7, 48.63], [5.66, 7.42, 48.38], [4.79, 10.2, 47.87], [7.67, 10.15, 47.2], [3.08, 8.4, 47.88], [3.23, 10.09, 47.18], [0.72, 8.64, 47.04], [6.09, 7.33, 46.71], [6.06, 10.21, 46.69], [0.83, 5.91, 46.7], [3.35, 7.22, 46.56], [2.5, 0.1, 46.25], [0.03, 7.35, 46.17], [4.78, 7.37, 45.61], [5.76, 10.19, 45.02], [4.88, 5.98, 44.59], [4.87, 8.77, 44.61], [2.27, 11.03, 44.52], [0.1, 7.29, 44.45], [7.25, 10.09, 44.14], [0.7, 0.14, 43.87], [3.61, 0.14, 43.48], [7.45, 8.56, 43.32], [4.54, 8.56, 42.93], [3.41, 7.28, 42.66], [3.94, 10.09, 42.35], [6.11, 8.23, 42.28], [1.05, 5.98, 42.18], [1.04, 8.78, 42.16], [1.95, 7.39, 41.73], [0.96, 10.2, 41.16], [3.87, 10.21, 40.62], [6.32, 8.55, 40.59], [7.12, 10.08, 40.34], [4.69, 8.78, 40.06], [2.26, 7.4, 40.03], [2.26, 10.2, 40.03], [4.69, 5.98, 40.01], [7.12, 7.28, 39.73], [6.32, 0.14, 39.47], [3.88, 7.4, 39.45], [0.96, 7.39, 38.9], [1.95, 10.2, 38.33], [1.04, 5.98, 37.91], [1.05, 8.78, 37.89], [6.11, 11.03, 37.79], [3.94, 7.29, 37.72], [3.41, 10.09, 37.41], [4.54, 0.14, 37.14], [7.45, 0.14, 36.75], [3.61, 8.56, 36.59], [0.7, 8.56, 36.2], [7.25, 7.28, 35.93], [0.1, 10.09, 35.63], [2.27, 8.22, 35.55], [4.87, 5.98, 35.46], [4.87, 8.8, 35.44], [5.77, 7.4, 35.04], [4.81, 10.21, 34.41], [0.05, 10.23, 33.89], [2.5, 8.58, 33.86], [3.3, 10.08, 33.58], [0.85, 8.76, 33.39], [6.07, 7.36, 33.37], [6.12, 10.18, 33.3], [0.83, 5.86, 33.02], [3.26, 7.31, 32.96], [2.54, 0.11, 32.56], [7.67, 7.44, 32.81], [4.8, 7.4, 32.18], [5.67, 10.25, 31.57], [4.79, 5.92, 31.32], [5.18, 8.63, 31.1], [2.09, 10.8, 31.05], [7.67, 7.25, 31.08], [7.1, 10.06, 30.53], [0.66, 0.04, 30.38], [6.69, 8.41, 30.24], [6.84, 5.7, 49.49], [0.74, 2.77, 48.87], [7.14, 1.73, 49.35], [0.04, 4.41, 49.01], [2.22, 2.3, 49.2], [5.23, 0.21, 48.99], [4.68, 3.09, 48.63], [5.66, 1.81, 48.38], [4.79, 4.59, 47.87], [7.67, 4.54, 47.2], [3.08, 2.79, 47.88], [3.23, 4.47, 47.18], [0.72, 3.03, 47.04], [6.09, 1.72, 46.71], [6.06, 4.6, 46.69], [0.83, 0.3, 46.7], [3.35, 1.61, 46.56], [2.5, 5.71, 46.25], [0.03, 1.74, 46.17], [4.78, 1.76, 45.61], [5.76, 4.58, 45.02], [4.88, 0.37, 44.59], [4.87, 3.16, 44.61], [2.27, 5.42, 44.52], [0.1, 1.68, 44.45], [7.25, 4.48, 44.14], [0.7, 5.75, 43.87], [3.61, 5.75, 43.48], [7.45, 2.95, 43.32], [4.54, 2.95, 42.93], [3.41, 1.67, 42.66], [3.94, 4.48, 42.35], [6.11, 2.62, 42.28], [1.05, 0.37, 42.18], [1.04, 3.17, 42.16], [1.95, 1.78, 41.73], [0.96, 4.59, 41.16], [3.87, 4.6, 40.62], [6.32, 2.94, 40.59], [7.12, 4.47, 40.34], [4.69, 3.17, 40.06], [2.26, 1.79, 40.03], [2.26, 4.59, 40.03], [4.69, 0.37, 40.01], [7.12, 1.67, 39.73], [6.32, 5.75, 39.47], [3.88, 1.79, 39.45], [0.96, 1.78, 38.9], [1.95, 4.59, 38.33], [1.04, 0.37, 37.91], [1.05, 3.17, 37.89], [6.11, 5.42, 37.79], [3.94, 1.68, 37.72], [3.41, 4.48, 37.41], [4.54, 5.75, 37.14], [7.45, 5.75, 36.75], [3.61, 2.95, 36.59], [0.7, 2.95, 36.2], [7.25, 1.67, 35.93], [0.14, 4.5, 35.6], [2.27, 2.63, 35.54], [4.89, 0.36, 35.45], [4.89, 3.17, 35.46], [5.79, 1.77, 34.99], [4.79, 4.58, 34.48], [0.04, 4.53, 33.88], [2.47, 2.9, 33.84], [3.29, 4.46, 33.61], [0.84, 3.13, 33.3], [6.08, 1.78, 33.31], [6.09, 4.59, 33.37], [0.91, 0.36, 33.32], [3.25, 1.7, 32.92], [2.63, 5.73, 32.66], [0.02, 1.7, 32.74], [4.78, 1.71, 32.1], [5.72, 4.56, 31.7], [4.73, 0.31, 31.24], [5.18, 3.06, 31.07], [2.24, 5.33, 31.0], [7.66, 1.59, 30.96], [7.18, 4.46, 30.76], [0.6, 5.65, 31.12], [6.74, 2.83, 30.24]], "relaxed_positions_A": [[0.95, 2.08, 6.51], [2.87, 0.43, 7.2], [2.87, 4.95, 7.25], [0.96, 9.77, 8.32], [0.95, 3.83, 8.44], [2.87, 7.6, 9.18], [2.87, 1.31, 9.47], [0.95, 6.25, 10.22], [0.95, 10.8, 10.56], [2.87, 9.02, 11.24], [0.96, 3.47, 12.24], [2.88, 5.22, 12.89], [2.88, 0.68, 13.16], [0.96, 6.98, 14.01], [0.96, 1.95, 14.25], [2.88, 9.27, 14.91], [2.88, 4.24, 15.16], [0.96, 10.54, 16.0], [0.96, 6.0, 16.28], [2.88, 7.75, 16.93], [0.96, 2.14, 17.96], [2.88, 0.39, 18.61], [2.88, 4.93, 18.88], [0.96, 9.85, 19.73], [0.96, 3.66, 19.98], [2.88, 7.56, 20.63], [2.88, 1.37, 20.88], [0.96, 6.29, 21.73], [0.96, 10.83, 22.0], [2.88, 9.08, 22.65], [0.22, 3.65, 23.89], [2.08, 5.3, 24.36], [2.68, 0.39, 24.84], [0.59, 7.02, 25.47], [0.54, 1.87, 26.62], [2.9, 9.53, 26.48], [2.72, 4.46, 26.57], [1.19, 0.16, 28.24], [0.91, 6.04, 27.69], [2.59, 7.59, 28.69], [4.79, 2.08, 6.51], [6.71, 0.43, 7.2], [6.71, 4.95, 7.25], [4.79, 9.77, 8.32], [4.79, 3.83, 8.44], [6.71, 7.6, 9.18], [6.71, 1.31, 9.47], [4.79, 6.25, 10.22], [4.79, 10.8, 10.56], [6.71, 9.02, 11.24], [4.8, 3.47, 12.24], [6.72, 5.22, 12.89], [6.72, 0.68, 13.16], [4.8, 6.98, 14.01], [4.8, 1.95, 14.25], [6.72, 9.27, 14.91], [6.72, 4.24, 15.16], [4.8, 10.54, 16.0], [4.8, 6.0, 16.28], [6.72, 7.75, 16.93], [4.8, 2.14, 17.96], [6.72, 0.39, 18.61], [6.72, 4.93, 18.88], [4.8, 9.85, 19.73], [4.8, 3.66, 19.98], [6.72, 7.56, 20.63], [6.72, 1.37, 20.88], [4.8, 6.29, 21.73], [4.8, 10.83, 22.0], [6.72, 9.08, 22.65], [4.38, 3.15, 23.61], [5.88, 4.99, 24.23], [6.51, 0.67, 25.02], [4.74, 8.41, 25.27], [4.42, 1.81, 25.82], [6.4, 9.57, 26.63], [6.46, 2.95, 28.1], [4.57, 10.71, 27.87], [3.7, 5.49, 29.59], [6.32, 7.56, 28.33], [6.85, 0.09, 49.5], [0.75, 8.38, 48.88], [7.15, 7.34, 49.36], [0.06, 10.02, 49.02], [2.24, 7.91, 49.22], [5.24, 5.82, 49.0], [4.69, 8.69, 48.64], [5.68, 7.42, 48.39], [4.8, 10.19, 47.88], [7.69, 10.15, 47.21], [3.1, 8.4, 47.89], [3.25, 10.08, 47.19], [0.73, 8.64, 47.06], [6.1, 7.33, 46.72], [6.07, 10.2, 46.7], [0.85, 5.91, 46.71], [3.36, 7.21, 46.57], [2.51, 0.1, 46.26], [0.04, 7.35, 46.18], [4.8, 7.37, 45.62], [5.78, 10.19, 45.03], [4.9, 5.98, 44.6], [4.88, 8.77, 44.62], [2.28, 11.03, 44.53], [0.12, 7.28, 44.46], [7.26, 10.08, 44.15], [0.72, 0.14, 43.88], [3.62, 0.14, 43.49], [7.46, 8.55, 43.33], [4.56, 8.56, 42.94], [3.43, 7.28, 42.67], [3.96, 10.09, 42.36], [6.12, 8.22, 42.29], [1.07, 5.97, 42.19], [1.05, 8.78, 42.17], [1.96, 7.39, 41.74], [0.97, 10.2, 41.18], [3.89, 10.2, 40.63], [6.34, 8.55, 40.6], [7.13, 10.08, 40.35], [4.7, 8.78, 40.07], [2.27, 7.39, 40.04], [2.27, 10.2, 40.04], [4.71, 5.97, 40.02], [7.13, 7.27, 39.74], [6.34, 0.13, 39.49], [3.89, 7.4, 39.46], [0.97, 7.39, 38.91], [1.96, 10.19, 38.35], [1.05, 5.97, 37.92], [1.07, 8.78, 37.9], [6.12, 11.03, 37.8], [3.96, 7.28, 37.73], [3.42, 10.08, 37.42], [4.56, 0.14, 37.15], [7.46, 0.14, 36.76], [3.62, 8.55, 36.6], [0.72, 8.56, 36.21], [7.27, 7.28, 35.94], [0.14, 10.1, 35.63], [2.29, 8.22, 35.56], [4.89, 5.97, 35.47], [4.9, 8.78, 35.46], [5.78, 7.39, 35.05], [4.84, 10.19, 34.43], [0.11, 10.24, 33.88], [2.52, 8.58, 33.87], [3.36, 10.04, 33.56], [0.87, 8.75, 33.39], [6.08, 7.35, 33.37], [6.16, 10.17, 33.31], [0.82, 5.86, 33.01], [3.27, 7.28, 32.98], [2.8, 0.08, 32.41], [7.67, 7.46, 32.81], [4.8, 7.37, 32.19], [5.63, 10.21, 31.62], [4.8, 5.9, 31.29], [5.16, 8.61, 31.11], [2.01, 10.76, 31.03], [7.65, 7.27, 31.08], [7.0, 10.1, 30.49], [0.6, 0.04, 30.37], [6.66, 8.42, 30.24], [6.85, 5.7, 49.5], [0.75, 2.77, 48.88], [7.15, 1.73, 49.36], [0.06, 4.41, 49.02], [2.24, 2.3, 49.22], [5.24, 0.21, 49.0], [4.69, 3.08, 48.64], [5.68, 1.81, 48.39], [4.8, 4.58, 47.88], [7.69, 4.54, 47.21], [3.1, 2.79, 47.89], [3.25, 4.47, 47.19], [0.73, 3.02, 47.06], [6.1, 1.72, 46.72], [6.07, 4.59, 46.7], [0.85, 0.3, 46.71], [3.36, 1.6, 46.57], [2.51, 5.71, 46.26], [0.04, 1.74, 46.18], [4.8, 1.76, 45.62], [5.78, 4.58, 45.03], [4.9, 0.37, 44.6], [4.88, 3.16, 44.62], [2.28, 5.42, 44.53], [0.12, 1.67, 44.46], [7.26, 4.47, 44.15], [0.72, 5.75, 43.88], [3.62, 5.75, 43.49], [7.46, 2.94, 43.33], [4.56, 2.95, 42.94], [3.43, 1.67, 42.67], [3.96, 4.48, 42.36], [6.12, 2.61, 42.29], [1.07, 0.36, 42.19], [1.05, 3.17, 42.17], [1.96, 1.78, 41.74], [0.97, 4.59, 41.18], [3.89, 4.59, 40.63], [6.34, 2.94, 40.6], [7.13, 4.47, 40.35], [4.7, 3.17, 40.07], [2.27, 1.78, 40.04], [2.27, 4.59, 40.04], [4.71, 0.36, 40.02], [7.13, 1.66, 39.74], [6.34, 5.74, 39.49], [3.89, 1.79, 39.46], [0.97, 1.78, 38.91], [1.96, 4.58, 38.35], [1.05, 0.36, 37.92], [1.07, 3.17, 37.9], [6.12, 5.42, 37.8], [3.96, 1.67, 37.73], [3.42, 4.47, 37.42], [4.56, 5.75, 37.15], [7.46, 5.75, 36.76], [3.62, 2.94, 36.6], [0.72, 2.95, 36.21], [7.27, 1.67, 35.94], [0.15, 4.5, 35.6], [2.28, 2.63, 35.55], [4.91, 0.35, 35.46], [4.9, 3.16, 35.45], [5.8, 1.76, 35.0], [4.79, 4.57, 34.48], [0.03, 4.51, 33.88], [2.47, 2.9, 33.85], [3.29, 4.46, 33.62], [0.84, 3.13, 33.3], [6.12, 1.77, 33.32], [6.08, 4.58, 33.36], [0.97, 0.33, 33.24], [3.27, 1.74, 32.92], [2.61, 5.72, 32.67], [0.07, 1.68, 32.73], [4.8, 1.73, 32.15], [5.72, 4.54, 31.69], [4.53, 0.22, 31.47], [5.2, 3.02, 31.05], [2.23, 5.34, 31.0], [7.64, 1.58, 30.94], [7.18, 4.46, 30.74], [0.59, 5.67, 31.11], [6.76, 2.85, 30.21]], "largest_force_eV_per_A": 0.025}, "notes_on_the_results": {"warnings": ["Alone, the slab of Si₃N₄ has states deep in its gap, as a face that isn't fully reconstructed does. Its bare levels, the dipole and the work may therefore be far from a real surface's, and so may the line-up where the crystals hardly bond.", "The joined cell has next to no gap in r²SCAN, so the offsets depend on how the states there are filled.", "The joined cell has rearranged, moving an atom of Sb in Sb₂S₃ by 2.2 Å, and another search could end elsewhere.", "The crystals have begun to react or mix, and the values include that. These atoms have lost at least half of their shortest bonds to their own crystal, and are bonded to the other: 1 S of Sb₂S₃ (from Sb to Si) and 1 Sb of Sb₂S₃ (from S to N)."]}, "run_times": ["structure search with the learned potential PET-MAD and D3 (248 atoms): 862 s on 16 vCPUs (AMD EPYC).", "r²SCAN+rVV10 potentials and edges of a bulk crystal in our DFT code, 2 runs (20 to 28 atoms): 6 to 8 s each on 16 vCPUs (AMD EPYC).", "HSE06 band edges of a bulk crystal in our DFT code, 2 runs (20 to 28 atoms): 12 to 18 s each on 16 vCPUs (AMD EPYC).", "r²SCAN+rVV10 relaxation of a slab in our DFT code, 5 runs (80 to 248 atoms): 130 to 1,102 s each on 16 vCPUs (Intel Xeon).", "r²SCAN+rVV10 single point of a slab in our DFT code, 5 runs (80 to 248 atoms): 68 to 645 s each on 16 vCPUs (Intel Xeon)."]}